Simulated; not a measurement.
{"reaction": "SiClI(CH3)2 + HI → SiClI2CH3 + CH4", "what": "Protolysis in the gas: the I of HI takes the place of CH3 on Si, and that leaves with its H.", "about": "One reaction of two uncharged molecules in the gas. The first is a precursor for atomic layer or chemical vapour deposition, a fragment of one or the product of its earlier exchanges, and the other a co-reactant, etchant, by-product or radical that it may meet. Such reactions run where doses overlap, and are only analogues of those on a surface. The reaction was listed by rule, so the same pair may react faster in another way, and its molecules may never have been made. Each is taken as a monomer, though some, such as BH3 and many of Al's, dimerise. Formulas show which atoms are joined, and no multiple bonds.", "method": {"program": "PySCF 2.15.1, in Gaussian basis sets with density fitting. Elements beyond Kr have scalar-relativistic core potentials, and lighter ones no relativity.", "search": "The learned potential OrbMol-v2 searched each molecule's shapes, conformers and spins. It sought the path from random guesses with the bonds half made, and by drawing the free molecules together, and followed each saddle down on both sides. Isomers of one complex are taken to interconvert freely.", "structures": "The lowest few forms of each molecule and the lowest path's saddles were relaxed in ωB97X-D3(BJ), in def2-TZVP with def2-SVP on C and H. So were that path's intermediates, and the reactants' complex and the deepest one where the potential binds them by over 34 kJ/mol, in one whole spin. That functional also gave the harmonic vibrations (by finite differences), the dipoles, the Mayer bond orders and the Hirshfeld charges, whose free atoms are spherical, spin-restricted Hartree–Fock ones.", "energies": "Single points on those structures in def2-TZVPD, with no counterpoise correction. ωB97M-V is the main method, and each molecule has the spin that is lowest in it. Open shells are unrestricted, and so is a singlet saddle, pair's complex or molecule with a partly filled d shell, where ωB97X-D3(BJ) finds that lower. Those states were tested for stability only in that functional, from which the others start. The d⁰ molecules of Cr, Ru and Os were tested too, unless a doubt says otherwise, but are taken as open shells only where all four functionals prefer that by 8 kJ/mol or more, since exact exchange favours it. Other singlet molecules are restricted and untested. r²SCAN has no exact exchange, and usually puts barriers too low. Spin–orbit coupling is left out, but for the levels of free O, OH and halogen atoms, which are from separate first-order PBE0 runs in our DFT code.", "CCSD(T)": "On restricted Hartree–Fock orbitals with a frozen core, in def2-TZVPP, plus MP2's change on going to def2-QZVPP. It isn't extrapolated to a complete basis. Transition metals' outer s and p shells, and the d shells of Ga to Br and In to I, are correlated in these valence bases with no counterpoise correction, which overbinds their saddles and complexes (by up to 26 kJ/mol, or 39%, in a few tests in MP2).", "thermal_terms": "Ideal gases at 1 bar, of rigid rotors with unscaled harmonic vibrations, each in one conformer. The entropy of modes under about 100 cm⁻¹ is damped by Grimme's formula. All the methods share these terms.", "rates": "Transition-state theory from the free reactants over each saddle, with Eckart's tunnelling. That is in series with their meeting, as hard spheres 5 Å across, and with the products' parting, by detailed balance with such a meeting (or for a single product, with its falling apart at kT/h). They're forward rates, in the limit of high pressure, with any complex in a steady state. An error of 10 kJ/mol changes one eightfold at 300 °C. The shared entropies' error can be tenfold too, and isn't in the spread."}, "known_errors": ["Against measurements on small molecules, ωB97M-V missed three of our five marks. Its reaction enthalpies are off by 7 kJ/mol on average (8%) in 27 cases with no transition metal, which passed, and by 20 (24%) in 14 with one, which missed. Its 16 rates of abstraction are off threefold on average, which passed. Its 12 other rates are off twentyfold, and their changes between like cases by 106%, which missed. The worst are its only two of transition metals: Ti(NMe2)4 with NH3 is ten million times too slow, for no known reason, and Fe(CO)4 with H2, which changes spin, 20,000 times too fast. Its 20 activation energies are off by 7 kJ/mol (42%), which missed. In that order CCSD(T), which lacks that Ti case, is off by 6%, 16%, elevenfold, eightfold and 21%. Four more cases have no calculated rate. Nearly all the rates are of silanes and germanes, and none is of Mo, W, Ru, Rh or Ir, nor of an exchange between centres, a silylation, an addition to an oxo or a transfer of O.", "In 47 random cases with a rate, most of them small, a separate search from other random starts gave one over ten times higher in 1 (2%), by 300,000 times, and over ten times lower in 2.", "DFT refines only the potential's lowest saddle for a stage, unless that fails. "], "molecules": {"SiClI(CH3)2": {"spin": "singlet", "reacting_bonds": ["Si–C 1.85 Å, order 1.17"], "charges_e": ["Si +0.34"], "dipole_D": 2.46, "symmetry_number": 1}, "HI": {"spin": "singlet", "reacting_bonds": ["H–I 1.61 Å, order 0.99"], "dipole_D": 0.51, "symmetry_number": 1}, "SiClI2CH3": {"spin": "singlet", "reacting_bonds": ["Si–I 2.41 Å, order 1.19"], "charges_e": ["Si +0.27"], "dipole_D": 1.77, "symmetry_number": 1}, "CH4": {"spin": "singlet", "reacting_bonds": ["H–C 1.10 Å, order 1.00"], "dipole_D": 0.0, "symmetry_number": 12}}, "reaction_enthalpy_at_298_K_kJ_mol": {"ωB97M-V": -63.6, "PW6B95-D3(BJ)": -72.6, "PBE0-D3(BJ)": -69.5, "r²SCAN-D4": -68.3, "CCSD(T)": -67.3, "range": "9.0 kJ/mol, 13% of their mean size", "signs": "agree"}, "of_which_zero_point_kJ_mol": 8.7, "reaction_entropy_at_298_K_J_mol_K": -8.0, "ωB97M-V_reaction_free_energy_at_1_bar_kJ_mol": {"100 °C": -60.3, "200 °C": -58.9, "300 °C": -57.3, "400 °C": -55.5}, "paths": [{"whole_spin": "singlet", "tries": 192, "path": "The lowest found. A lower one may exist.", "stages": [{"saddle_between": "the reactants' complex and the products' complex, by descents in DFT", "imaginary_mode_cm-1": "354i", "enthalpy_over_the_free_reactants_at_298_K_kJ_mol": {"ωB97M-V": 184.7, "PW6B95-D3(BJ)": 172.4, "PBE0-D3(BJ)": 164.3, "r²SCAN-D4": 169.1, "CCSD(T)": 189.2, "range": "24.9 kJ/mol, 14% of their mean size", "signs": "agree"}, "of_which_zero_point_kJ_mol": 7.1, "entropy_at_298_K_J_mol_K": -151.9, "parting": ["Si–C 2.15 Å, order 0.61", "H–I 2.14 Å, order 0.34"], "forming": ["Si–I 3.04 Å, order 0.42", "H–C 1.23 Å, order 0.51"], "other_bonds_between_the_two": ["Si–H 1.81 Å, order 0.20"], "charge_on_the_first_reactants_atoms_e": 0.29, "structure_Å": "C 0.00 0.00 0.00; H 0.23 0.85 0.66; H -0.40 0.41 -0.94; H -0.74 -0.67 0.46; Si 1.54 -0.95 -0.36; C 1.99 -1.29 -2.43; H 0.97 -1.59 -2.68; H 2.65 -2.14 -2.22; H 2.41 -0.73 -3.29; Cl 0.89 -2.93 -0.22; I 3.50 -1.04 1.01; I 2.51 1.80 -1.21; H 2.17 -0.21 -1.88"}]}], "rates": {"°C": [100, 200, 300, 400], "log10_rate_constant_cm3_per_molecule_and_s": {"ωB97M-V": [-40.2, -34.7, -31.0, -28.4], "PW6B95-D3(BJ)": [-38.5, -33.3, -29.9, -27.5], "PBE0-D3(BJ)": [-37.4, -32.4, -29.1, -26.8], "r²SCAN-D4": [-38.0, -32.9, -29.6, -27.2], "CCSD(T)": [-40.9, -35.2, -31.4, -28.8], "range": [3.5, 2.8, 2.3, 2.0]}, "ωB97M-V_log10_chance_per_collision": [-30.6, -25.1, -21.5, -18.9], "ωB97M-V_limited_at_300_°C_by": "a saddle", "ωB97M-V_tunnelling_factor_at_the_highest_saddle": [1.1, 1.1, 1.0, 1.0]}, "run_times": ["search over shapes, conformers and spins, with the learned potential OrbMol-v2, 4 runs (2 to 11 atoms): 7 to 22 s each on 4 vCPUs (AMD EPYC, Intel Xeon).", "ωB97X-D3(BJ) relaxations and vibrations, and single points in four functionals, in PySCF, 2 runs (8 to 11 atoms): 240 to 387 s each on 8 vCPUs (AMD EPYC).", "ωB97X-D3(BJ) relaxations and vibrations, and single points in four functionals, in PySCF, 2 runs (2 to 5 atoms): 11 to 15 s each on 4 vCPUs (AMD EPYC).", "search for a reaction's path, with the learned potential OrbMol-v2, 2 runs (13 atoms): 304 to 419 s each on 16 vCPUs (AMD EPYC, Intel Xeon).", "ωB97X-D3(BJ) saddle search and vibrations, and single points in four functionals, in PySCF (13 atoms): 1,610 s on 8 vCPUs (AMD EPYC).", "CCSD(T) in a triple-zeta basis, and MP2 in that and a quadruple-zeta one, in PySCF, 3 runs (8 to 13 atoms): 674 to 4,134 s each on 16 vCPUs (AMD EPYC).", "CCSD(T) in a triple-zeta basis, and MP2 in that and a quadruple-zeta one, in PySCF, 2 runs (2 to 5 atoms): 5 to 7 s each on 4 vCPUs (AMD EPYC)."]}